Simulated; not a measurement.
{"series": "Adsorption of MeOH on H-ended (100) faces, beyond DFT", "what_changes": "the semiconductor", "about": "These values are gathered from the members' own records, and the series may have further members that aren't given here. A pair of members is compared in the methods that have both. The methods disagree on it if two put it in opposite orders, each by more than any stated margin, and it's otherwise too close to tell if one is within that margin. Signs are counted likewise. A percentage is null where the mean size is within the margin. Agreement between methods doesn't show that they're right.", "quantities": [{"quantity": "adsorption energy, in eV", "methods_and_checks": ["Plane-wave PAW DFT, with one adsorbate in a periodic slab's cell. A learned potential proposed the poses, r²SCAN+rVV10 relaxed the best, and the other functionals took its lowest structure, which they relaxed again on metals and left as it was elsewhere, so another form may be lower in them. Each value is for the lowest structure found in which the adsorbate stays whole, counted from the clean slab and the free adsorbate, and is negative for binding. A member that reacted in every start, or in effect in its lowest structure, is missing. Reactions weren't searched for and no barrier was calculated, so a member with no remark on a lower product may be only metastable too. Members can also differ in their cell, as each one's coverage shows, and unlike surfaces in their slab's thickness and in how fully they're ended. The methods beyond DFT are single points on r²SCAN+rVV10's structures. The RPA takes the whole slab and PBEsol's orbitals, and rSE adds renormalised single excitations. A CCSD(T)-corrected value is RPA+rSE's on the slab, or failing that r²SCAN+rVV10's, plus CCSD(T)'s difference from it on a capped cluster."], "members": [{"member": "Si(100)-(2×1), with one H on each dimer atom", "note": "0.8 per nm²; no bond to the surface; in r²SCAN+rVV10 its class is unchecked against measurements; in CCSD(T) its class is unchecked against measurements", "CCSD(T)-corrected": -0.28, "RPA+rSE": -0.32, "RPA": -0.2, "r²SCAN+rVV10": -0.29, "rev-vdW-DF2": -0.27, "RPBE-D3": -0.22, "HSE06-D3": -0.28, "ωB97M-V": -0.34}, {"member": "Si₀.₅Ge₀.₅(100)-(2×1), with one H on each dimer atom", "note": "0.8 per nm²; no bond to the surface; in r²SCAN+rVV10 its class is unchecked against measurements; in RPA+rSE its class is unchecked against measurements", "RPA+rSE": -0.32, "RPA": -0.22, "r²SCAN+rVV10": -0.31, "rev-vdW-DF2": -0.27, "RPBE-D3": -0.23, "HSE06-D3": -0.3, "ωB97M-V": -0.35}], "agreement": {"margin": 0.05, "all methods": {"on_each_member's_sign": {"agree": 2, "disagree": 0}, "on_each_pair's_order": {"agree": 0, "disagree": 0, "too_close_to_tell": 1}}, "RPA against RPA+rSE": {"on_each_member's_sign": {"agree": 2, "disagree": 0}, "on_each_pair's_order": {"agree": 0, "disagree": 0, "too_close_to_tell": 1}, "mean_difference": 0.11, "mean_absolute_difference_as_percent_of_the_mean_size": 34.4, "mean_absolute_difference_in_changes_between_members_as_percent_of_their_mean_size": null}, "r²SCAN+rVV10 against RPA+rSE": {"on_each_member's_sign": {"agree": 2, "disagree": 0}, "on_each_pair's_order": {"agree": 0, "disagree": 0, "too_close_to_tell": 1}, "mean_difference": 0.02, "mean_absolute_difference_as_percent_of_the_mean_size": 6.3, "mean_absolute_difference_in_changes_between_members_as_percent_of_their_mean_size": null}, "rev-vdW-DF2 against RPA+rSE": {"on_each_member's_sign": {"agree": 2, "disagree": 0}, "on_each_pair's_order": {"agree": 0, "disagree": 0, "too_close_to_tell": 1}, "mean_difference": 0.05, "mean_absolute_difference_as_percent_of_the_mean_size": 15.6, "mean_absolute_difference_in_changes_between_members_as_percent_of_their_mean_size": null}, "RPBE-D3 against RPA+rSE": {"on_each_member's_sign": {"agree": 2, "disagree": 0}, "on_each_pair's_order": {"agree": 0, "disagree": 0, "too_close_to_tell": 1}, "mean_difference": 0.095, "mean_absolute_difference_as_percent_of_the_mean_size": 29.7, "mean_absolute_difference_in_changes_between_members_as_percent_of_their_mean_size": null}, "HSE06-D3 against RPA+rSE": {"on_each_member's_sign": {"agree": 2, "disagree": 0}, "on_each_pair's_order": {"agree": 0, "disagree": 0, "too_close_to_tell": 1}, "mean_difference": 0.03, "mean_absolute_difference_as_percent_of_the_mean_size": 9.4, "mean_absolute_difference_in_changes_between_members_as_percent_of_their_mean_size": null}, "ωB97M-V against RPA+rSE": {"on_each_member's_sign": {"agree": 2, "disagree": 0}, "on_each_pair's_order": {"agree": 0, "disagree": 0, "too_close_to_tell": 1}, "mean_difference": -0.025, "mean_absolute_difference_as_percent_of_the_mean_size": 7.8, "mean_absolute_difference_in_changes_between_members_as_percent_of_their_mean_size": null}}}]}